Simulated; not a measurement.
{"formula": "K2CrP2S7", "space_group": "C2/m", "property": "effective masses", "method": {"name": "r²SCAN+rVV10 without spin–orbit coupling or phonons, as the bare bands' conductivity masses, averaged over each edge's carriers at 300 K", "program": "The DFT code and BoltzTraP2 26.3.1"}, "notes": ["A carrier's mass is the harmonic mean over directions.", "The distance to the next band is the least at one k-point, among the states within 0.1 eV of the edge.", "The masses are averaged over magnetic domains.", "The moments are held in their order, which a real crystal may have lost at 300 K. Another order, even of nearly the same energy, can halve or double a heavy mass.", "Values are capped at 50 mₑ. A heavier mass is only rough, and the interpolation's noise can make it far too light.", "The remaining notes are on the crystal's structure and ground state.", "Without a U, the gap in r²SCAN+rVV10 of a compound with moments on an open d shell can be several times too narrow.", "r²SCAN+rVV10 can choose the wrong magnetic order, or give one to a crystal that really has none."], "caution": "Some of these results are doubtful; see the notes after them.", "values": {"electron_mass_mₑ": 9.8, "electron_masses_by_direction_mₑ": {"at 3° from a": 5.3, "along b": 9.6, "at 3° from the normal to the ab plane": "over 50"}, "electron_density_of_states_mass_mₑ": 6.5, "effective_density_of_conduction_states_at_300_K_per_cm3": 4.1e+20, "distance_to_the_next_conduction_band_of_its_spin_eV": 0.08, "hole_mass_mₑ": 2.4, "hole_masses_by_direction_mₑ": {"along b": 0.88, "at 4° from the normal to the ab plane": 9.5, "at 4° from a": "over 50"}, "hole_density_of_states_mass_mₑ": 4.9, "effective_density_of_valence_states_at_300_K_per_cm3": 2.7e+20, "distance_to_the_next_valence_band_of_its_spin_eV": 0.01}, "structure": {"cell": {"a": 14.263, "b": 10.22, "c": 8.447, "beta": 109.52}, "sites": [["K", "8j", 0.1695, 0.2236, 0.6657], ["Cr", "4g", 0, 0.3221, 0], ["P", "4i", 0.0593, 0, 0.9409], ["P", "4i", 0.3916, 0, 0.6875], ["S", "4i", 0.0064, 0, 0.6925], ["S", "4i", 0.2658, 0, 0.4927], ["S", "4i", 0.3748, 0, 0.9286], ["S", "8j", 0.03, 0.3309, 0.2967], ["S", "8j", 0.136, 0.1676, 0.0387]], "relaxed_in": "r²SCAN+rVV10", "starting_structure": "a guess, made by putting other elements into another crystal's structure, and relaxing or resizing it with learned potentials"}, "ground_state": {"method": "r²SCAN+rVV10", "program": "dft", "energy_above_hull_meV_per_atom": 0, "magnetic_order": "antiferromagnetic"}, "notes_on_the_results": {"notes": ["Electrons: 5.33 mₑ at 3° from a, 9.56 along b and 67 at 3° from the normal to the ab plane, with a harmonic mean of 9.77. Their density-of-states mass, with all bands and valleys, is 6.47 mₑ. At the edge's own wavevector, the next band of its spin lies 0.16 eV higher. Among the states within 0.1 eV of the edge, that vertical distance falls to about 0.08 eV.", "Holes: 0.88 mₑ along b, 9.48 at 4° from the normal to the ab plane and 68 at 4° from a, with a harmonic mean of 2.39. Their density-of-states mass, with all bands and valleys, is 4.88 mₑ. At the edge's own wavevector, the next band of its spin lies 0.15 eV lower. Among the states within 0.1 eV of the edge, that vertical distance falls to about 0.01 eV.", "The magnetic cell is twice as large as the crystal's primitive cell. That folds the bands, so the next band can be the same one, brought from another wavevector."], "on_the_method": {"known_error": "We have no test on magnets or on bands as narrow as its electrons', whose masses depend strongly on the functional, and whose real carriers often hop as small polarons."}}, "run_times": {"this_property": ["r²SCAN+rVV10 single point with band energies, 8 runs (48 atoms, 36 k-points, spin-polarised): from 64 s (bands at 1 k-point) to 6.5 min (bands at 264 k-points) on 16 vCPUs, summing to 34 min.", "BoltzTraP2, band interpolation and Boltzmann transport (48 atoms, 22 bands, 508 irreducible k-points): 5 s on 4 vCPUs (AMD EPYC).", "Together these used 9.0 vCPU-hours."]}}